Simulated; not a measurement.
{"series": "Diffusion of Ge in place of Ni, with one Ni vacancy, along grain boundaries of NiAl (CsCl type)", "what_changes": "the boundary", "about": "These values are gathered from the members' own records, and the series may have further members that aren't given here. A pair of members is compared in the methods that have both. The methods disagree on it if two put it in opposite orders, each by more than any stated margin, and it's otherwise too close to tell if one is within that margin. Signs are counted likewise. A percentage is null where the mean size is within the margin. Agreement between methods doesn't show that they're right.", "quantities": [{"quantity": "migration barrier in the easiest direction, in eV", "methods_and_checks": ["r²SCAN forms and saddles in the DFT code, from a learned potential's search, with the other methods as single points on those structures, scaled to their own lattices. They're at 0 K, with one defect in a small periodic cell. Each migration barrier counts from the lowest state in its own cell, so a boundary that binds the mover can have a higher one than the crystal and still carry more. A migration barrier leaves out the cost of forming the defect. Antisites weren't sought beside a guest, while one of the host's own defects stands for any small group that was found with that atom less or more. Too few measurements could be compared to pass or fail our migration barriers in conducting compounds. The mean error of r²SCAN was 1.56 eV for 3 loosely measured activation energies of guests in films of TiN (205% of their size, with all of ours too high). Such measurements disagree widely, and a film may have open gaps between its grains."], "members": [{"member": "Σ3 (112)[1-10] symmetric tilt boundary", "note": "For Ge in place of Ni, with one Ni vacancy, at the boundary: in this narrow cell it can travel through its periodic image, by a closed row of displaced atoms or by leaving a part of itself behind, which is no lone defect's route. Such forms, and the hops whose proposed paths do so, were set aside. For Ge in place of Ni, with one Ni vacancy, at the boundary: its route along [1-10] passes a form with an atom on another element's site, and such routes weren't sought systematically.", "r²SCAN": 2.6, "PBEsol": 2.54, "RPBE": 2.34}, {"member": "Σ3 (111)[1-10] symmetric tilt boundary", "note": "For Ge in place of Ni, with one Ni vacancy, at the boundary: its route along [1-10] passes a form with an atom on another element's site, and such routes weren't sought systematically. At the boundary a lone Ni vacancy's lowest route passes through antisites in r²SCAN. Those weren't sought systematically beside the guest, so the guest's barrier may be too high, and its values don't compare with that vacancy's.", "r²SCAN": 2.4, "PBEsol": 2.38, "RPBE": 2.11}, {"member": "Σ5 (310)[001] symmetric tilt boundary", "note": "At the boundary a lone Ni vacancy's lowest route passes through antisites in r²SCAN. Those weren't sought systematically beside the guest, so the guest's barrier may be too high, and its values don't compare with that vacancy's.", "r²SCAN": 1.16, "PBEsol": 1.19, "RPBE": 1.06}], "agreement": {"margin": 0.05, "all methods": {"on_each_member's_sign": {"agree": 3, "disagree": 0}, "on_each_pair's_order": {"agree": 3, "disagree": 0}}, "PBEsol against r²SCAN": {"on_each_member's_sign": {"agree": 3, "disagree": 0}, "on_each_pair's_order": {"agree": 3, "disagree": 0}, "mean_difference": -0.0167, "mean_absolute_difference_as_percent_of_the_mean_size": 1.8, "mean_absolute_difference_in_changes_between_members_as_percent_of_their_mean_size": 6.3}, "RPBE against r²SCAN": {"on_each_member's_sign": {"agree": 3, "disagree": 0}, "on_each_pair's_order": {"agree": 3, "disagree": 0}, "mean_difference": -0.217, "mean_absolute_difference_as_percent_of_the_mean_size": 10.6, "mean_absolute_difference_in_changes_between_members_as_percent_of_their_mean_size": 13.2}}}, {"quantity": "segregation energy of the lowest state, in eV (negative where it's bound)", "methods_and_checks": ["r²SCAN forms and saddles in the DFT code, from a learned potential's search, with the other methods as single points on those structures, scaled to their own lattices. They're at 0 K, with one defect in a small periodic cell. Each migration barrier counts from the lowest state in its own cell, so a boundary that binds the mover can have a higher one than the crystal and still carry more. A migration barrier leaves out the cost of forming the defect. Antisites weren't sought beside a guest, while one of the host's own defects stands for any small group that was found with that atom less or more. Too few measurements could be compared to pass or fail our migration barriers in conducting compounds. The mean error of r²SCAN was 1.56 eV for 3 loosely measured activation energies of guests in films of TiN (205% of their size, with all of ours too high). Such measurements disagree widely, and a film may have open gaps between its grains. "], "members": [{"member": "Σ3 (112)[1-10] symmetric tilt boundary", "note": "For Ge in place of Ni, with one Ni vacancy, at the boundary: in this narrow cell it can travel through its periodic image, by a closed row of displaced atoms or by leaving a part of itself behind, which is no lone defect's route. Such forms, and the hops whose proposed paths do so, were set aside. For Ge in place of Ni, with one Ni vacancy, at the boundary: its route along [1-10] passes a form with an atom on another element's site, and such routes weren't sought systematically. For Ge in place of Ni, with one Ni vacancy, in the perfect crystal: its route in any direction passes a form with an atom on another element's site, and such routes weren't sought systematically.", "r²SCAN": -0.98, "PBEsol": -0.97, "RPBE": -0.89}, {"member": "Σ3 (111)[1-10] symmetric tilt boundary", "note": "For Ge in place of Ni, with one Ni vacancy, at the boundary: its route along [1-10] passes a form with an atom on another element's site, and such routes weren't sought systematically. For Ge in place of Ni, with one Ni vacancy, in the perfect crystal: its route in any direction passes a form with an atom on another element's site, and such routes weren't sought systematically. At the boundary a lone Ni vacancy's lowest route passes through antisites in r²SCAN. Those weren't sought systematically beside the guest, so the guest's barrier may be too high, and its values don't compare with that vacancy's.", "r²SCAN": -1.35, "PBEsol": -1.33, "RPBE": -1.26}, {"member": "Σ5 (310)[001] symmetric tilt boundary", "note": "For Ge in place of Ni, with one Ni vacancy, in the perfect crystal: its route in any direction passes a form with an atom on another element's site, and such routes weren't sought systematically. At the boundary a lone Ni vacancy's lowest route passes through antisites in r²SCAN. Those weren't sought systematically beside the guest, so the guest's barrier may be too high, and its values don't compare with that vacancy's.", "r²SCAN": -1.94, "PBEsol": -1.9, "RPBE": -1.73}], "agreement": {"margin": 0.05, "all methods": {"on_each_member's_sign": {"agree": 3, "disagree": 0}, "on_each_pair's_order": {"agree": 3, "disagree": 0}}, "PBEsol against r²SCAN": {"on_each_member's_sign": {"agree": 3, "disagree": 0}, "on_each_pair's_order": {"agree": 3, "disagree": 0}, "mean_difference": 0.0233, "mean_absolute_difference_as_percent_of_the_mean_size": 1.6, "mean_absolute_difference_in_changes_between_members_as_percent_of_their_mean_size": 3.1}, "RPBE against r²SCAN": {"on_each_member's_sign": {"agree": 3, "disagree": 0}, "on_each_pair's_order": {"agree": 3, "disagree": 0}, "mean_difference": 0.13, "mean_absolute_difference_as_percent_of_the_mean_size": 9.1, "mean_absolute_difference_in_changes_between_members_as_percent_of_their_mean_size": 12.5}}}, {"quantity": "migration barrier in the easiest direction less the perfect crystal's, in eV", "methods_and_checks": ["r²SCAN forms and saddles in the DFT code, from a learned potential's search, with the other methods as single points on those structures, scaled to their own lattices. They're at 0 K, with one defect in a small periodic cell. Each migration barrier counts from the lowest state in its own cell, so a boundary that binds the mover can have a higher one than the crystal and still carry more. A migration barrier leaves out the cost of forming the defect. Antisites weren't sought beside a guest, while one of the host's own defects stands for any small group that was found with that atom less or more. Too few measurements could be compared to pass or fail our migration barriers in conducting compounds. The mean error of r²SCAN was 1.56 eV for 3 loosely measured activation energies of guests in films of TiN (205% of their size, with all of ours too high). Such measurements disagree widely, and a film may have open gaps between its grains."], "members": [{"member": "Σ3 (112)[1-10] symmetric tilt boundary", "note": "For Ge in place of Ni, with one Ni vacancy, at the boundary: in this narrow cell it can travel through its periodic image, by a closed row of displaced atoms or by leaving a part of itself behind, which is no lone defect's route. Such forms, and the hops whose proposed paths do so, were set aside. For Ge in place of Ni, with one Ni vacancy, at the boundary: its route along [1-10] passes a form with an atom on another element's site, and such routes weren't sought systematically. For Ge in place of Ni, with one Ni vacancy, in the perfect crystal: its route in any direction passes a form with an atom on another element's site, and such routes weren't sought systematically.", "r²SCAN": -0.06, "PBEsol": -0.05, "RPBE": -0.04}, {"member": "Σ3 (111)[1-10] symmetric tilt boundary", "note": "For Ge in place of Ni, with one Ni vacancy, at the boundary: its route along [1-10] passes a form with an atom on another element's site, and such routes weren't sought systematically. For Ge in place of Ni, with one Ni vacancy, in the perfect crystal: its route in any direction passes a form with an atom on another element's site, and such routes weren't sought systematically. At the boundary a lone Ni vacancy's lowest route passes through antisites in r²SCAN. Those weren't sought systematically beside the guest, so the guest's barrier may be too high, and its values don't compare with that vacancy's.", "r²SCAN": -0.26, "PBEsol": -0.21, "RPBE": -0.26}, {"member": "Σ5 (310)[001] symmetric tilt boundary", "note": "For Ge in place of Ni, with one Ni vacancy, in the perfect crystal: its route in any direction passes a form with an atom on another element's site, and such routes weren't sought systematically. At the boundary a lone Ni vacancy's lowest route passes through antisites in r²SCAN. Those weren't sought systematically beside the guest, so the guest's barrier may be too high, and its values don't compare with that vacancy's.", "r²SCAN": -1.5, "PBEsol": -1.4, "RPBE": -1.32}], "agreement": {"margin": 0.05, "all methods": {"on_each_member's_sign": {"agree": 2, "disagree": 0, "too_close_to_tell": 1}, "on_each_pair's_order": {"agree": 3, "disagree": 0}}, "PBEsol against r²SCAN": {"on_each_member's_sign": {"agree": 2, "disagree": 0, "too_close_to_tell": 1}, "on_each_pair's_order": {"agree": 3, "disagree": 0}, "mean_difference": 0.0533, "mean_absolute_difference_as_percent_of_the_mean_size": 8.8, "mean_absolute_difference_in_changes_between_members_as_percent_of_their_mean_size": 6.3}, "RPBE against r²SCAN": {"on_each_member's_sign": {"agree": 2, "disagree": 0, "too_close_to_tell": 1}, "on_each_pair's_order": {"agree": 3, "disagree": 0}, "mean_difference": 0.0667, "mean_absolute_difference_as_percent_of_the_mean_size": 11.0, "mean_absolute_difference_in_changes_between_members_as_percent_of_their_mean_size": 12.5}}}, {"quantity": "activation energy of that mover's dilute flux in the easiest direction less the perfect crystal's, in eV (with the segregation energy counted)", "methods_and_checks": ["r²SCAN forms and saddles in the DFT code, from a learned potential's search, with the other methods as single points on those structures, scaled to their own lattices. They're at 0 K, with one defect in a small periodic cell. Each migration barrier counts from the lowest state in its own cell, so a boundary that binds the mover can have a higher one than the crystal and still carry more. A migration barrier leaves out the cost of forming the defect. Antisites weren't sought beside a guest, while one of the host's own defects stands for any small group that was found with that atom less or more. Too few measurements could be compared to pass or fail our migration barriers in conducting compounds. The mean error of r²SCAN was 1.56 eV for 3 loosely measured activation energies of guests in films of TiN (205% of their size, with all of ours too high). Such measurements disagree widely, and a film may have open gaps between its grains. "], "members": [{"member": "Σ3 (112)[1-10] symmetric tilt boundary", "note": "For Ge in place of Ni, with one Ni vacancy, at the boundary: in this narrow cell it can travel through its periodic image, by a closed row of displaced atoms or by leaving a part of itself behind, which is no lone defect's route. Such forms, and the hops whose proposed paths do so, were set aside. For Ge in place of Ni, with one Ni vacancy, at the boundary: its route along [1-10] passes a form with an atom on another element's site, and such routes weren't sought systematically. For Ge in place of Ni, with one Ni vacancy, in the perfect crystal: its route in any direction passes a form with an atom on another element's site, and such routes weren't sought systematically.", "r²SCAN": -1.04, "PBEsol": -1.03, "RPBE": -0.93}, {"member": "Σ3 (111)[1-10] symmetric tilt boundary", "note": "For Ge in place of Ni, with one Ni vacancy, at the boundary: its route along [1-10] passes a form with an atom on another element's site, and such routes weren't sought systematically. For Ge in place of Ni, with one Ni vacancy, in the perfect crystal: its route in any direction passes a form with an atom on another element's site, and such routes weren't sought systematically. At the boundary a lone Ni vacancy's lowest route passes through antisites in r²SCAN. Those weren't sought systematically beside the guest, so the guest's barrier may be too high, and its values don't compare with that vacancy's.", "r²SCAN": -1.62, "PBEsol": -1.55, "RPBE": -1.52}, {"member": "Σ5 (310)[001] symmetric tilt boundary", "note": "For Ge in place of Ni, with one Ni vacancy, in the perfect crystal: its route in any direction passes a form with an atom on another element's site, and such routes weren't sought systematically. At the boundary a lone Ni vacancy's lowest route passes through antisites in r²SCAN. Those weren't sought systematically beside the guest, so the guest's barrier may be too high, and its values don't compare with that vacancy's.", "r²SCAN": -3.45, "PBEsol": -3.3, "RPBE": -3.06}], "agreement": {"margin": 0.05, "all methods": {"on_each_member's_sign": {"agree": 3, "disagree": 0}, "on_each_pair's_order": {"agree": 3, "disagree": 0}}, "PBEsol against r²SCAN": {"on_each_member's_sign": {"agree": 3, "disagree": 0}, "on_each_pair's_order": {"agree": 3, "disagree": 0}, "mean_difference": 0.0767, "mean_absolute_difference_as_percent_of_the_mean_size": 3.8, "mean_absolute_difference_in_changes_between_members_as_percent_of_their_mean_size": 5.8}, "RPBE against r²SCAN": {"on_each_member's_sign": {"agree": 3, "disagree": 0}, "on_each_pair's_order": {"agree": 3, "disagree": 0}, "mean_difference": 0.2, "mean_absolute_difference_as_percent_of_the_mean_size": 9.8, "mean_absolute_difference_in_changes_between_members_as_percent_of_their_mean_size": 12.0}}}]}